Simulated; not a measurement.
{"material": "P6₄22 TaSi₂(10-11) on P-4m2 CdZnTe₂(100) [zincblende (110)]", "family": "metals on semiconductors and insulators", "design": {"substrate": "CdZnTe2", "film": "TaSi2", "fit": 1}, "method": "One abrupt interface between two stoichiometric slabs in vacuum, at 0 K, with the film strained to the substrate. Indices are on the axes of each space group's standard setting. Each crystal was relaxed beforehand in r²SCAN+rVV10 in VASP. The learned potential PET-MAD ranked its faces and endings, and with D3 chose the arrangement, and but for magnetic metals and some other magnets set the film's thinning and inner displacements and each slab's far face, which DFT holds as they are. r²SCAN+rVV10 in our DFT code (PAW, 480 eV, dipole correction) relaxed up to 6 Å on each side of the interface, and the same atoms of each slab alone, for up to three pairs of endings. The values are those of the pair with the highest work of separation less the cost of its two cuts, which is the potential's less what the bare slabs gain in DFT. Band edges are those of the unstrained bulk crystals in HSE06, plus any spin–orbit shift from r²SCAN in VASP, lined up by the atoms' potentials in each slab's middle, and followed to the interface along any field there.", "check_against_measurements": {"summary": "The barriers were compared with published measurements on 249 pairs, whatever face was measured and with a pair's two barriers related by its measured gap, and were 0.45 eV off for electrons and 0.53 for holes (root mean square), with the largest misses on wide gaps. Their differences between two substrates under one metal beat predicting none, though for electrons only narrowly without the gaps of over 5 eV, but those between two metals on one substrate didn't: they were 0.44 eV off against 0.38, though 70% of those measured at 0.2 eV or more had the right sign. The works were compared with those of 62 pairs, mostly from liquid drops on ceramics or glass and then raised by 28% (the median by which the solid metals' calculated surface energies exceed their liquids' measured surface tensions), and were 0.76 J/m² too high on average, most of all on nitrides, SiC and diamond, and their differences were worse than predicting none (1.04 against 0.54 J/m²). The dipole is unchecked. Where two metals' barriers were calculated to differ by 0.65 eV or more, the measured difference was typically a third of that, so a ranking of metals is the calculation's, and may not hold in real contacts. The 25 electron barriers that were calculated at 0.6 eV or less, with 1.5 eV or more for holes, were 0.5 eV too low on average. About a fifth of the library was added after this comparison: most of its magnets, ordered alloys and semimetals, every crystal of over 24 atoms, and those with Pr, Nd or a noble gas. Eleven electron barriers with those metals, seven of them Cr's, were then 0.77 eV off, or 0.43 without Cr on BN, which was 2.2 eV too low. Three more were stopped unfinished.", "properties": {"electron barrier": {"bar": "missed, with an error in a change of substrate of 0.63 eV, against a bar of 0.40 and 1.31 for predicting no change", "least_change_taken_as_resolved": "0.65 eV"}, "hole barrier": {"bar": "missed, with an error in a change of substrate of 0.80 eV, against a bar of 0.40 and 1.71 for predicting no change", "least_change_taken_as_resolved": "0.8 eV"}}, "failed": {"a barrier's change between two metals on one substrate": "an error of 0.44 eV, against a bar of 0.40 and 0.38 for predicting no change", "work of separation": "an error in a change of 1.04 J/m², against a bar of 0.45 and 0.54 for predicting no change"}}, "known_limit": "Against measurements of liquid metals on crystals with a gap, this method's works of separation did worse than predicting no change. They are those of ideal, clean faces, and can be many times the measured ones, above all on diamond, SiC and nitrides.", "warnings": ["Under this face, CdZnTe₂'s ordered cell has planes with unlike shares of Cd and Zn, where a random alloy's are alike. So its bare levels and the values belong to this ordering and ending, and needn't be the alloy's.", "CdZnTe₂ is a small ordered cell, which stands for a crystal whose mixed atoms are usually disordered. Its gap and band edges may differ from a random one's by a few tenths of an eV.", "Nothing tests how far the two crystals would react in time, or whether this interface could be grown. Other faces, endings or oxygen contents can give very different values."], "caution": "Some of these results are doubtful; see the notes after them.", "substrate": {"formula": "CdZnTe2", "space_group": "P-4m2", "lattice_lengths_A": [4.431, 4.431, 6.381], "face": "(100)", "cells_in_the_ending": 1, "outer_planes_before_relaxing": "CdTe, ZnTe at 2.2 Å", "on_the_relaxed_bare_face": "each element's outermost atom lies at a depth of 0.0 Å for Te, 0.7 Å for Cd and 2.3 Å for Zn", "hse06_gap_eV": 1.53, "r2scan_rvv10_gap_without_spin_orbit_coupling_eV": 1.36, "spin_orbit_coupling_included": true, "bare_ionisation_energy_eV": 5.32, "bare_electron_affinity_eV": 3.79}, "film": {"formula": "TaSi2", "space_group": "P6_422", "lattice_lengths_A": [4.767, 4.767, 6.553], "face": "(10-11)", "cells_in_the_ending": 1, "outer_planes_before_relaxing": "Si, TaSi at 0.5 Å, Ta at 1.1 Å, TaSi at 1.7 Å", "on_the_relaxed_bare_face": "each element's outermost atom lies at a depth of 0.0 Å for Si and 0.7 Å for Ta", "note": "The lattice lengths are the unstrained crystal's, and the bare levels the strained film's.", "bare_work_function_eV": 4.63}, "fit": "4 cells of TaSi₂(10-11) on 5 of CdZnTe₂(100), with [11-2-3] along [011], in 141.3 Å² and 244 atoms; the film is strained by +0.3% and −4.6% in the plane and +1.2% along its normal", "values": {"electron_barrier_eV": 0.47, "hole_barrier_eV": 1.06, "work_of_separation_J_per_m2": 1.0, "shortest_distance_across_A": 2.53, "interface_dipole_eV": 0.37}, "standard_errors": {}, "definitions": {"electron_barrier_eV": "The substrate's conduction edge less the Fermi level.", "hole_barrier_eV": "The Fermi level less the substrate's valence edge.", "work_of_separation_J_per_m2": "The energy to part the interface into two relaxed slabs, with the film still strained.", "shortest_distance_across_A": "The shortest distance between an atom of the substrate and one of the film.", "interface_dipole_eV": "How far joining raises the film's levels against the substrate's, from where a common vacuum level puts them."}, "search": ["the learned potential PET-MAD, with D3's dispersion, relaxed 96 placings of 6 pairs of endings, and has a work of separation of 1.15 J/m² for this one", "CdZnTe₂ ends, before relaxing and in one cell of its face, in CdTe, ZnTe at 2.2 Å", "TaSi₂ ends, before relaxing and in one cell of its face, in Si, TaSi at 0.5 Å, Ta at 1.1 Å, TaSi at 1.7 Å", "CdZnTe₂'s indices are on its ordered cell's axes, and its (100) is the (110) face of its parent zincblende", "TaSi₂ is chiral, and the search may have laid it in either hand"], "other_endings": ["in the same DFT with CdZnTe₂ ending in ZnTe, CdTe at 2.2 Å, which ranks 0.13 J/m² behind: electron barrier 0.42 eV, hole barrier 1.11 eV, dipole +0.32 eV and work of separation 0.87 J/m², with a bare ionisation energy of 5.42 eV for CdZnTe₂ and Si–Te nearest across (its joined cell's furthest atom, of Zn, moved 2.27 Å; less sure, for a rearranged joined cell and the start of a reaction or of mixing)", "in the same DFT with CdZnTe₂ ending in ZnTe, CdTe at 2.2 Å and TaSi₂ ending in Si, Si at 0.7 Å, TaSi at 1.2 Å, Ta at 1.8 Å (the cut goes through a plane of Si₂, and leaves it partly filled, with Si), which ranks 0.29 J/m² behind: electron barrier 0.65 eV, hole barrier 0.88 eV, dipole +0.12 eV and work of separation 0.52 J/m², with a bare ionisation energy of 5.42 eV for CdZnTe₂, a bare work function of 4.66 eV for TaSi₂ and Si–Zn nearest across (its joined cell's furthest atom, of Si, moved 1.96 Å; less sure, for a rearranged joined cell)"], "bonding": "shortest distance across 2.53 Å (Si–Te, the film's atom first); contacts within 1.17 times their covalent radii and 0.7 Å of both atoms' shortest: Si–Te 2.1 per nm² at 2.53–2.62 Å, Si–Cd 3.5 per nm² at 2.64–2.98 Å, Ta–Te 4.2 per nm² at 2.81–3.04 Å, Ta–Cd 7.8 per nm² at 2.84–3.31 Å", "structure": {"cell_A": [[4.431, 6.381, 0.0], [-13.292, 12.761, 0.0], [0.0, 0.0, 50.4]], "symbols": "Zn Te Cd Te Zn Te Cd Te Zn Te Cd Te Zn Te Cd Te Zn Te Cd Te Zn Te Cd Te Zn Te Cd Te Zn Te Cd Te Zn Te Cd Te Zn Te Cd Te Zn Te Cd Te Zn Te Cd Te Zn Te Cd Te Zn Te Cd Te Zn Te Cd Te Zn Te Cd Te Zn Te Cd Te Zn Te Cd Te Zn Te Cd Te Zn Te Cd Te Zn Te Cd Te Zn Te Cd Te Zn Te Cd Te Zn Te Cd Te Zn Te Cd Te Si Si Si Si Ta Ta Ta Si Si Si Si Si Si Ta Ta Ta Si Si Si Si Si Si Ta Ta Ta Si Si Si Si Si Si Ta Ta Ta Si Si Si Si Si Si Ta Ta Ta Si Si Si Si Si Si Ta Ta Ta Si Si Si Si Si Si Ta Ta Ta Si Si Si Si Si Si Ta Ta Ta Si Si Si Si Si Si Ta Ta Ta Si Si Si Si Si Si Ta Ta Ta Si Si Si Si Si Si Ta Ta Ta Si Si Si Si Si Si Ta Ta Ta Si Si Si Si Si Si Ta Ta Ta Si Si Si Si Si Si Ta Ta Ta Si Si Si Si Si Si Ta Ta Ta Si Si Si Si Si Si Ta Ta Ta Si Si", "substrate_atoms": 100, "positions_from_the_learned_potential_A": [[-6.65, 15.54, 8.29], [-8.86, 14.41, 7.5], [-8.86, 12.85, 9.85], [-11.08, 11.1, 10.01], [-6.65, 15.95, 12.17], [-8.86, 14.49, 12.17], [-8.86, 12.76, 14.38], [-11.08, 11.03, 14.38], [-6.65, 15.95, 16.6], [-8.86, 14.49, 16.6], [-8.86, 12.76, 18.82], [-11.08, 11.03, 18.82], [-6.65, 15.95, 21.03], [-8.86, 14.49, 21.03], [-8.81, 12.71, 23.19], [-11.05, 11.03, 23.2], [-6.63, 15.85, 25.28], [-8.87, 14.37, 25.52], [-8.38, 14.46, 28.36], [-7.2, 17.21, 27.47], [-2.22, 9.16, 8.29], [-4.43, 8.03, 7.5], [-4.43, 6.47, 9.85], [-2.22, 11.1, 10.01], [-2.22, 9.57, 12.17], [-4.43, 8.11, 12.17], [-4.43, 6.38, 14.38], [-2.22, 11.03, 14.38], [-2.22, 9.57, 16.6], [-4.43, 8.11, 16.6], [-4.43, 6.38, 18.82], [-2.22, 11.03, 18.82], [-2.22, 9.57, 21.03], [-4.43, 8.11, 21.03], [-4.46, 6.55, 23.38], [-2.17, 11.11, 23.18], [-2.2, 9.7, 25.4], [-4.39, 8.28, 25.65], [-3.73, 7.15, 28.18], [-1.91, 11.54, 27.26], [-6.65, 9.16, 8.29], [-4.43, 14.41, 7.5], [-4.43, 12.85, 9.85], [-6.65, 11.1, 10.01], [-6.65, 9.57, 12.17], [-4.43, 14.49, 12.17], [-4.43, 12.76, 14.38], [-6.65, 11.03, 14.38], [-6.65, 9.57, 16.6], [-4.43, 14.49, 16.6], [-4.43, 12.76, 18.82], [-6.65, 11.03, 18.82], [-6.65, 9.57, 21.03], [-4.43, 14.49, 21.03], [-4.39, 12.81, 23.29], [-6.59, 11.03, 23.3], [-6.71, 9.57, 25.5], [-4.44, 14.43, 25.64], [-4.05, 13.23, 28.23], [-7.45, 11.2, 27.81], [-11.08, 15.54, 8.29], [-0.0, 1.64, 7.5], [0.0, 0.09, 9.85], [2.21, 4.72, 10.01], [2.22, 3.19, 12.17], [0.0, 1.73, 12.17], [0.0, 0.0, 14.38], [2.22, 4.65, 14.38], [2.22, 3.19, 16.6], [0.0, 1.73, 16.6], [0.0, 0.0, 18.82], [2.22, 4.65, 18.82], [2.22, 3.19, 21.03], [0.0, 1.73, 21.03], [-8.82, 19.09, 23.18], [2.19, 4.71, 23.19], [-11.06, 15.64, 25.0], [-0.07, 1.73, 25.35], [-12.81, 13.42, 27.83], [1.46, 3.73, 28.36], [-2.22, 2.78, 8.29], [-0.0, 8.03, 7.5], [0.0, 6.47, 9.85], [-2.22, 4.72, 10.01], [-2.22, 3.19, 12.17], [0.0, 8.11, 12.17], [0.0, 6.38, 14.38], [-2.22, 4.65, 14.38], [-2.22, 3.19, 16.6], [0.0, 8.11, 16.6], [0.0, 6.38, 18.82], [-2.22, 4.65, 18.82], [-2.22, 3.19, 21.03], [0.0, 8.11, 21.03], [-0.07, 6.4, 23.24], [-2.29, 4.73, 23.19], [-2.27, 3.26, 25.34], [-0.01, 8.14, 25.43], [-0.03, 6.84, 27.87], [-2.24, 4.7, 27.54], [-1.43, 5.66, 42.82], [-1.88, 3.25, 42.9], [-1.55, 8.65, 42.21], [-4.14, 4.46, 41.8], [0.99, 5.35, 41.66], [0.87, 8.46, 41.08], [-1.7, 4.39, 40.46], [-1.01, 6.84, 40.51], [-1.15, 9.88, 39.97], [1.51, 6.64, 39.37], [-3.64, 5.84, 39.36], [-3.2, 3.44, 38.67], [-1.32, 5.73, 38.21], [-0.54, 8.14, 38.15], [-0.78, 3.3, 37.58], [1.16, 5.6, 37.01], [1.83, 8.06, 36.96], [-2.78, 4.73, 36.44], [-0.1, 9.46, 35.85], [-0.79, 7.08, 35.82], [-0.35, 4.69, 35.16], [1.53, 6.95, 34.71], [-2.13, 2.98, 34.67], [-2.38, 6.11, 34.08], [-0.43, 8.41, 33.5], [-4.2, 4.47, 33.43], [0.07, 5.96, 32.93], [-1.69, 4.28, 32.38], [2.05, 8.3, 32.35], [-1.91, 7.53, 31.6], [-0.05, 9.82, 30.9], [-3.72, 5.79, 31.21], [0.5, 7.39, 30.6], [-2.02, 3.27, 30.04], [-1.21, 5.63, 30.21], [-1.6, 8.7, 29.42], [-5.86, 7.25, 42.82], [-1.88, 11.23, 42.9], [-5.98, 10.24, 42.21], [-4.14, 12.44, 41.8], [-3.44, 6.95, 41.66], [-3.56, 10.06, 41.08], [-6.13, 5.99, 40.46], [-5.44, 8.44, 40.51], [-5.58, 11.47, 39.97], [-2.92, 8.23, 39.37], [-3.64, 13.82, 39.36], [-3.2, 11.42, 38.67], [-5.75, 7.33, 38.21], [-4.97, 9.73, 38.15], [-0.78, 11.27, 37.58], [-3.27, 7.2, 37.01], [-2.6, 9.65, 36.96], [-2.78, 12.71, 36.44], [-4.53, 11.06, 35.85], [-5.22, 8.67, 35.82], [-4.78, 6.28, 35.16], [-2.9, 8.54, 34.71], [-2.14, 10.95, 34.67], [-6.8, 7.71, 34.08], [-4.87, 10.0, 33.5], [-4.19, 12.45, 33.46], [-4.36, 7.55, 32.96], [-6.12, 5.9, 32.37], [-2.34, 9.89, 32.34], [-6.38, 9.05, 31.64], [-4.46, 11.36, 31.17], [-3.74, 13.74, 31.17], [-3.91, 8.9, 30.61], [-2.09, 11.23, 30.02], [-5.73, 7.24, 30.12], [-5.84, 10.26, 29.55], [-5.86, 15.23, 42.82], [-6.31, 12.82, 42.9], [-10.41, 11.84, 42.21], [-8.57, 14.04, 41.8], [-7.87, 8.54, 41.66], [-7.99, 11.65, 41.08], [-6.13, 13.96, 40.46], [-9.87, 10.03, 40.51], [-10.01, 13.07, 39.97], [-7.35, 9.83, 39.37], [-8.07, 15.41, 39.36], [-7.63, 13.01, 38.67], [-5.75, 15.3, 38.21], [-9.4, 11.33, 38.15], [-5.21, 12.87, 37.58], [-7.7, 8.79, 37.01], [-7.03, 11.25, 36.96], [-7.21, 14.3, 36.44], [-8.96, 12.66, 35.85], [-9.65, 10.27, 35.82], [-4.78, 14.26, 35.16], [-7.34, 10.14, 34.7], [-6.56, 12.54, 34.67], [-6.8, 15.68, 34.07], [-9.3, 11.58, 33.49], [-8.62, 14.04, 33.45], [-8.79, 9.13, 32.92], [-6.11, 13.87, 32.36], [-6.79, 11.47, 32.33], [-10.78, 10.65, 31.54], [-8.86, 12.93, 31.15], [-8.14, 15.3, 31.18], [-8.34, 10.49, 30.54], [-6.4, 12.8, 30.08], [-5.63, 15.16, 29.88], [-10.31, 11.96, 29.41], [-10.3, 16.83, 42.82], [-10.74, 14.42, 42.9], [2.89, 7.05, 42.21], [0.29, 2.87, 41.8], [-7.87, 16.52, 41.66], [-12.42, 13.25, 41.08], [-10.56, 15.56, 40.46], [3.42, 5.24, 40.51], [-1.15, 1.9, 39.97], [-11.78, 11.42, 39.37], [0.79, 4.25, 39.36], [1.23, 1.85, 38.67], [-10.18, 16.9, 38.21], [3.89, 6.54, 38.15], [-9.64, 14.46, 37.58], [-7.7, 16.77, 37.01], [-11.46, 12.84, 36.96], [1.65, 3.13, 36.44], [-0.1, 1.49, 35.85], [3.64, 5.48, 35.82], [-9.21, 15.85, 35.16], [-11.76, 11.73, 34.7], [-10.99, 14.14, 34.67], [2.06, 4.52, 34.06], [-0.44, 0.42, 33.48], [0.24, 2.88, 33.45], [-8.78, 17.11, 32.91], [-10.54, 15.45, 32.37], [-11.2, 13.04, 32.35], [2.5, 5.92, 31.55], [-0.08, 1.81, 31.11], [0.73, 4.16, 31.18], [-8.33, 18.57, 30.57], [-10.87, 14.37, 30.1], [-10.02, 16.8, 30.12], [2.84, 7.2, 29.42]], "relaxed_positions_A": [[-6.65, 15.54, 8.29], [-8.86, 14.41, 7.5], [-8.86, 12.85, 9.85], [-11.08, 11.1, 10.01], [-6.65, 15.95, 12.17], [-8.86, 14.49, 12.17], [-8.86, 12.76, 14.38], [-11.08, 11.03, 14.38], [-6.65, 15.95, 16.6], [-8.86, 14.49, 16.6], [-8.86, 12.76, 18.82], [-11.08, 11.03, 18.82], [-6.65, 15.95, 21.03], [-8.86, 14.49, 21.03], [-8.8, 12.7, 23.19], [-11.02, 11.02, 23.21], [-6.62, 15.89, 25.37], [-8.85, 14.39, 25.45], [-8.58, 14.29, 28.31], [-7.39, 17.15, 27.62], [-2.22, 9.16, 8.29], [-4.43, 8.03, 7.5], [-4.43, 6.47, 9.85], [-2.22, 11.1, 10.01], [-2.22, 9.57, 12.17], [-4.43, 8.11, 12.17], [-4.43, 6.38, 14.38], [-2.22, 11.03, 14.38], [-2.22, 9.57, 16.6], [-4.43, 8.11, 16.6], [-4.43, 6.38, 18.82], [-2.22, 11.03, 18.82], [-2.22, 9.57, 21.03], [-4.43, 8.11, 21.03], [-4.47, 6.55, 23.4], [-2.18, 11.11, 23.18], [-2.18, 9.71, 25.43], [-4.37, 8.27, 25.65], [-3.6, 7.1, 28.18], [-1.82, 11.54, 27.24], [-6.65, 9.16, 8.29], [-4.43, 14.41, 7.5], [-4.43, 12.85, 9.85], [-6.65, 11.1, 10.01], [-6.65, 9.57, 12.17], [-4.43, 14.49, 12.17], [-4.43, 12.76, 14.38], [-6.65, 11.03, 14.38], [-6.65, 9.57, 16.6], [-4.43, 14.49, 16.6], [-4.43, 12.76, 18.82], [-6.65, 11.03, 18.82], [-6.65, 9.57, 21.03], [-4.43, 14.49, 21.03], [-4.38, 12.84, 23.35], [-6.58, 11.03, 23.28], [-6.68, 9.55, 25.49], [-4.44, 14.45, 25.69], [-4.17, 12.97, 28.23], [-7.45, 11.23, 27.79], [-11.08, 15.54, 8.29], [-0.0, 1.64, 7.5], [0.0, 0.09, 9.85], [2.21, 4.72, 10.01], [2.22, 3.19, 12.17], [0.0, 1.73, 12.17], [0.0, 0.0, 14.38], [2.22, 4.65, 14.38], [2.22, 3.19, 16.6], [0.0, 1.73, 16.6], [0.0, 0.0, 18.82], [2.22, 4.65, 18.82], [2.22, 3.19, 21.03], [0.0, 1.73, 21.03], [-8.8, 19.08, 23.19], [2.22, 4.7, 23.2], [-11.05, 15.7, 25.11], [-0.05, 1.73, 25.33], [-12.82, 13.48, 27.87], [1.54, 3.73, 28.28], [-2.22, 2.78, 8.29], [-0.0, 8.03, 7.5], [0.0, 6.47, 9.85], [-2.22, 4.72, 10.01], [-2.22, 3.19, 12.17], [0.0, 8.11, 12.17], [0.0, 6.38, 14.38], [-2.22, 4.65, 14.38], [-2.22, 3.19, 16.6], [0.0, 8.11, 16.6], [0.0, 6.38, 18.82], [-2.22, 4.65, 18.82], [-2.22, 3.19, 21.03], [0.0, 8.11, 21.03], [-0.04, 6.37, 23.23], [-2.29, 4.74, 23.15], [-2.24, 3.25, 25.29], [0.01, 8.13, 25.39], [0.1, 6.95, 27.89], [-2.14, 4.67, 27.47], [-1.44, 5.65, 42.88], [-1.88, 3.24, 42.96], [-1.55, 8.64, 42.27], [-4.14, 4.45, 41.86], [0.99, 5.34, 41.72], [0.87, 8.45, 41.14], [-1.7, 4.38, 40.52], [-1.02, 6.83, 40.57], [-1.15, 9.87, 40.03], [1.5, 6.63, 39.43], [-3.64, 5.83, 39.42], [-3.2, 3.43, 38.73], [-1.33, 5.72, 38.27], [-0.54, 8.13, 38.21], [-0.78, 3.29, 37.64], [1.16, 5.59, 37.07], [1.82, 8.05, 37.02], [-2.78, 4.72, 36.5], [-0.1, 9.45, 35.91], [-0.79, 7.07, 35.88], [-0.35, 4.68, 35.22], [1.53, 6.93, 34.75], [-2.14, 2.98, 34.7], [-2.37, 6.1, 34.11], [-0.43, 8.41, 33.54], [-4.2, 4.48, 33.47], [0.08, 5.94, 32.97], [-1.67, 4.28, 32.41], [2.06, 8.31, 32.38], [-1.94, 7.53, 31.66], [-0.12, 9.84, 31.1], [-3.68, 5.79, 31.23], [0.47, 7.4, 30.67], [-2.12, 3.34, 30.04], [-1.22, 5.64, 30.22], [-1.55, 8.73, 29.47], [-5.87, 7.24, 42.88], [-1.88, 11.22, 42.96], [-5.98, 10.23, 42.27], [-4.14, 12.43, 41.86], [-3.44, 6.94, 41.72], [-3.56, 10.05, 41.14], [-6.13, 5.98, 40.52], [-5.45, 8.42, 40.57], [-5.58, 11.46, 40.03], [-2.93, 8.22, 39.43], [-3.64, 13.81, 39.42], [-3.2, 11.41, 38.73], [-5.76, 7.32, 38.27], [-4.97, 9.72, 38.21], [-0.78, 11.26, 37.64], [-3.27, 7.19, 37.07], [-2.61, 9.64, 37.02], [-2.78, 12.69, 36.5], [-4.53, 11.05, 35.91], [-5.23, 8.66, 35.88], [-4.78, 6.27, 35.22], [-2.92, 8.53, 34.75], [-2.15, 10.95, 34.7], [-6.8, 7.69, 34.11], [-4.88, 9.99, 33.54], [-4.2, 12.45, 33.47], [-4.37, 7.53, 32.98], [-6.11, 5.89, 32.4], [-2.38, 9.89, 32.37], [-6.38, 9.07, 31.65], [-4.51, 11.36, 31.15], [-3.7, 13.72, 31.2], [-3.91, 8.89, 30.61], [-2.11, 11.25, 30.02], [-5.71, 7.21, 30.14], [-5.85, 10.22, 29.52], [-5.87, 15.22, 42.88], [-6.31, 12.81, 42.96], [-10.41, 11.83, 42.27], [-8.57, 14.02, 41.86], [-7.87, 8.53, 41.72], [-7.99, 11.64, 41.14], [-6.13, 13.95, 40.52], [-9.88, 10.02, 40.57], [-10.01, 13.06, 40.03], [-7.36, 9.82, 39.43], [-8.07, 15.4, 39.42], [-7.63, 13.0, 38.73], [-5.76, 15.29, 38.27], [-9.4, 11.32, 38.21], [-5.21, 12.86, 37.64], [-7.7, 8.78, 37.07], [-7.04, 11.24, 37.02], [-7.21, 14.29, 36.5], [-8.96, 12.64, 35.91], [-9.66, 10.26, 35.88], [-4.78, 14.25, 35.22], [-7.36, 10.12, 34.75], [-6.58, 12.54, 34.69], [-6.79, 15.67, 34.09], [-9.3, 11.57, 33.52], [-8.63, 14.04, 33.45], [-8.79, 9.12, 32.95], [-6.09, 13.86, 32.39], [-6.83, 11.48, 32.35], [-10.8, 10.67, 31.56], [-8.92, 12.93, 31.17], [-8.1, 15.3, 31.16], [-8.34, 10.51, 30.54], [-6.47, 12.82, 30.08], [-5.62, 15.15, 29.95], [-10.32, 11.97, 29.39], [-10.3, 16.82, 42.88], [-10.74, 14.41, 42.96], [2.88, 7.04, 42.27], [0.29, 2.86, 41.86], [-7.87, 16.51, 41.72], [-12.43, 13.24, 41.14], [-10.56, 15.55, 40.52], [3.41, 5.23, 40.57], [-1.15, 1.89, 40.03], [-11.79, 11.41, 39.43], [0.79, 4.24, 39.42], [1.23, 1.84, 38.73], [-10.19, 16.89, 38.27], [3.89, 6.53, 38.21], [-9.64, 14.45, 37.64], [-7.7, 16.76, 37.07], [-11.47, 12.83, 37.02], [1.65, 3.12, 36.5], [-0.1, 1.48, 35.91], [3.64, 5.47, 35.88], [-9.21, 15.84, 35.22], [-11.78, 11.72, 34.74], [-11.01, 14.14, 34.69], [2.07, 4.5, 34.09], [-0.43, 0.42, 33.5], [0.23, 2.88, 33.45], [-8.79, 17.09, 32.94], [-10.54, 15.43, 32.38], [-11.25, 13.06, 32.36], [2.48, 5.95, 31.55], [-0.13, 1.83, 31.09], [0.74, 4.17, 31.18], [-8.34, 18.55, 30.56], [-10.91, 14.37, 30.11], [-10.05, 16.79, 30.13], [2.75, 7.25, 29.39]], "largest_force_eV_per_A": 0.052}, "notes_on_the_results": {"warnings": ["The joined cell has rearranged, moving an atom of Cd in CdZnTe₂ by 1.7 Å, and another search could end elsewhere."]}, "run_times": ["structure search with the learned potential PET-MAD and D3 (244 atoms): 1,338 s on 16 vCPUs (AMD EPYC).", "r²SCAN+rVV10 potentials and edges of a bulk crystal in our DFT code (4 atoms): 5 s on 16 vCPUs (AMD EPYC).", "HSE06 band edges of a bulk crystal in our DFT code (4 atoms): 8 s on 16 vCPUs (AMD EPYC).", "r²SCAN+rVV10 relaxation of a slab in our DFT code, 7 runs (100 to 244 atoms): 100 to 3,302 s each on 16 vCPUs (Intel Xeon).", "r²SCAN+rVV10 single point of a slab in our DFT code, 3 runs (244 atoms): 541 to 583 s each on 60 vCPUs (Intel Xeon).", "r²SCAN+rVV10 single point of a slab in our DFT code, 4 runs (100 to 144 atoms): 159 to 279 s each on 16 vCPUs (Intel Xeon)."]}